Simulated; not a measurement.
{"formula": "BaPt4P6", "space_group": "C2/c", "property": "Bader charges", "method": {"name": "r²SCAN, with Bader's analysis of the density", "program": "our DFT code", "known_error": "In our tests on over 100 crystals, our DFT code's and VASP's mean charges of an element differed by 0.01 e in the median, and by about 0.3 e at most, in perchlorates, where our DFT code's match a calculation with all the electrons."}, "notes": ["Sites are numbered by element in the order of the structure's list, and are given only where an element's atoms differ by 0.05 e or more.", "A Bader charge is not an oxidation state: in a salt it's usually smaller, and in an alloy it also counts how the atoms share the space.", "Our own script averages the atoms' charges, and gives any maximum of the density on a bond between two like atoms of a non-metal or metalloid to those atoms.", "The values leave out spin–orbit coupling."], "structure": {"cell": {"a": 8.413, "b": 8.038, "c": 11.54, "beta": 90.49}, "sites": [["Ba", "4e", 0, 0.1055, 0.25], ["Pt", "4a", 0, 0, 0], ["Pt", "4b", 0, 0.5, 0], ["Pt", "8f", 0.2138, 0.206, 0.7501], ["P", "8f", 0.1079, 0.4773, 0.6945], ["P", "8f", 0.1382, 0.2461, 0.949], ["P", "8f", 0.2503, 0.366, 0.4479]], "relaxed_in": "r²SCAN", "starting_structure": "a guess, made by putting other elements into another crystal's structure, and relaxing or resizing it with learned potentials"}, "values": {"mean_charges_e": {"Ba": 1.34, "Pt": -0.33, "P": -0.01}, "charges_of_unlike_sites_e": {"Pt1": -0.39, "Pt2": -0.17, "Pt3": -0.37}, "mean_basin_volumes_Å3": {"Ba": 21.2, "Pt": 19.7, "P": 15.9}}, "ground_state": {"method": "r²SCAN", "program": "our DFT code", "energy_above_hull_meV_per_atom": 3, "magnetic_order": "none"}, "notes_on_the_results": {"notes": ["The remaining notes are on the crystal's structure and ground state.", "At its size, the gap in r²SCAN is typically 20 to 40% too narrow, by our tests, and can be under half the real one."]}, "run_times": {"this_property": ["Our DFT code, r²SCAN single point with Bader charges (22 atoms, 100 k-points): 35 s on 16 vCPUs (Intel Xeon)."]}}